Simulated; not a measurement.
{"formula": "SnIrS", "space_group": "P2_1/c", "property": "effective masses", "method": {"name": "r²SCAN without spin–orbit coupling or phonons, as the bare bands' conductivity masses, averaged over each edge's carriers at 300 K", "program": "The DFT code and BoltzTraP2 26.3.1"}, "notes": ["A carrier's mass is the harmonic mean over directions.", "The distance to the next band is the least at one k-point, among the states within 0.1 eV of the edge.", "Spin–orbit coupling on its heavy atoms can change the masses markedly.", "Coordinates of k are in the reciprocal axes of the conventional cell."], "caution": "Some of these results are doubtful; see the notes after them.", "values": {"electron_mass_mₑ": 0.63, "electron_masses_by_direction_mₑ": {"along b": 0.36, "at 2° from the normal to the ab plane": 0.74, "at 2° from a": 1.5}, "electron_density_of_states_mass_mₑ": 2.5, "effective_density_of_conduction_states_at_300_K_per_cm3": 9.8e+19, "conduction_bottom_at": "near k = (0.09, 0.43, 0.39)", "distance_to_the_next_conduction_band_eV": 0.0, "hole_mass_mₑ": 0.4, "hole_masses_by_direction_mₑ": {"normal to the bc plane": 0.2, "along b": 0.58, "along c": 1.1}, "hole_density_of_states_mass_mₑ": 0.48, "effective_density_of_valence_states_at_300_K_per_cm3": 8.3e+18, "valence_top_at": "zone-boundary point k = (0.5, 0, 0)", "distance_to_the_next_valence_band_eV": 0.8}, "structure": {"cell": {"a": 6.211, "b": 6.248, "c": 6.449, "beta": 114.25}, "sites": [["Sn", "4e", 0.1676, 0.1368, 0.3192], ["Ir", "4e", 0.2527, 0.5135, 0.2148], ["S", "4e", 0.3457, 0.6226, 0.6179]], "relaxed_in": "r²SCAN", "starting_structure": "a guess, made by putting other elements into a known structure and scaling its cell"}, "ground_state": {"method": "r²SCAN", "program": "dft", "energy_above_hull_meV_per_atom": 110, "magnetic_order": "none"}, "notes_on_the_results": {"notes": ["The gap of these bands, 0.35 eV, is well under HSE06's with spin–orbit coupling, 0.70, so a light band's mass is probably too light.", "The remaining notes are on the crystal's structure and ground state.", "The crystal lies 110 meV per atom above another structure of this formula, one from our own calculations in space group P2_1/c too but with its atoms arranged differently.", "In r²SCAN, a gap as narrow as this crystal's is often half the real one, or less."], "on_the_method": {"known_error": "These bands' gap is far from HSE06's, which our tests don't cover, and a light band's mass can then be off by a factor of two or more."}}, "run_times": {"this_property": ["r²SCAN single point with band energies, 6 runs (12 atoms, 5×5×5 k-mesh): from 8 s (bands at 75 k-points) to 21 s (bands at 275 k-points) on 16 vCPUs (AMD EPYC), summing to 80 s.", "r²SCAN single point with band energies (12 atoms, 5×5×5 k-mesh, bands at 1 k-point): 10 s on 4 vCPUs (AMD EPYC).", "BoltzTraP2, band interpolation and Boltzmann transport (12 atoms, 3 bands, 609 irreducible k-points): 35 s on 4 vCPUs (Intel Xeon).", "Together these used 24 vCPU-minutes."]}}